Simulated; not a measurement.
{"material": "Fm-3m BaS(100) on Cc Ga₂Se₃(010)", "family": "junctions of semiconductors and insulators", "design": {"substrate": "Ga2Se3", "film": "BaS", "fit": 1}, "method": "One abrupt interface between two stoichiometric slabs in vacuum, at 0 K, with the film strained to the substrate. Indices are on the axes of each space group's standard setting. Each crystal was relaxed beforehand in r²SCAN+rVV10 in VASP. The learned potential PET-MAD ranked its faces and endings, and with D3 chose the arrangement, and but for magnetic metals and some other magnets set the film's thinning and inner displacements and each slab's far face, which DFT holds as they are. r²SCAN+rVV10 in our DFT code (PAW, 480 eV, dipole correction) relaxed up to 6 Å on each side of the interface, and the same atoms of each slab alone, for up to three pairs of endings. The values are those of the pair with the highest work of separation less the cost of its two cuts, which is the potential's less what the bare slabs gain in DFT. Band edges are those of the unstrained bulk crystals in HSE06, plus any spin–orbit shift from r²SCAN in VASP, lined up by the atoms' potentials in each slab's middle, and followed to the interface along any field there.", "check_against_measurements": {"summary": "The valence offsets were compared with published measurements on 103 pairs, whatever face was measured, and the conduction offsets on 40, many of them derived from measured gaps. They were 0.91 and 0.93 eV off (root mean square). Half of the valence offsets were within 0.38 eV, but 19 missed by over 1 eV, and the worst by 3.9 eV. Sorted afterwards, those with a face that is said to be made neutral by a partly filled plane, or with a warning of a field, did no better than predicting no change, and those with a gap of over 6 eV were about 1.2 eV off. The work and the dipole are unchecked. About a fifth of the library was added after this comparison: most of its magnets, ordered alloys and semimetals, every crystal of over 24 atoms, and those with Pr, Nd or a noble gas.", "properties": {"valence offset": {"bar": "missed, with a mean error in a change of 0.92 eV, against a bar of 0.35 and 1.76 for predicting no change", "least_change_taken_as_resolved": "0.95 eV"}, "conduction offset": {"bar": "missed, with a mean error in a change of 0.70 eV, against a bar of 0.35 and 1.42 for predicting no change", "least_change_taken_as_resolved": "0.95 eV"}}}, "known_limit": "Our DFT code often warns that a k-mesh, which is shifted off Γ, lacks the crystal's symmetry. For 107 bulk crystals with that warning, the HSE06 gaps were within 0.1 eV of VASP's. Its effect on the slabs is untested.", "warnings": ["Nothing tests how far the two crystals would react in time, or whether this interface could be grown. Other faces, endings or oxygen contents can give very different values."], "caution": "Some of these results are doubtful; see the notes after them.", "substrate": {"formula": "Ga2Se3", "space_group": "Cc", "lattice_lengths_A": [6.68, 11.665, 6.658], "face": "(010)", "cells_in_the_ending": 1, "outer_planes_before_relaxing": "GaSe₂, Ga₂Se₂ at 2.0 Å", "on_the_relaxed_bare_face": "each element's outermost atom lies at a depth of 0.0 Å for Se and 0.6 Å for Ga", "hse06_gap_eV": 2.06, "r2scan_rvv10_gap_without_spin_orbit_coupling_eV": 1.6, "spin_orbit_coupling_included": true, "bare_ionisation_energy_eV": 5.81, "bare_electron_affinity_eV": 3.75}, "film": {"formula": "BaS", "space_group": "Fm-3m", "lattice_lengths_A": [6.388, 6.388, 6.388], "face": "(100)", "cells_in_the_ending": 1, "outer_planes_before_relaxing": "BaS, BaS at 3.2 Å", "on_the_relaxed_bare_face": "each element's outermost atom lies at a depth of 0.0 Å for Ba and 0.0 Å for S", "note": "The lattice lengths are the unstrained crystal's, and the bare levels the strained film's.", "hse06_gap_eV": 3.07, "r2scan_rvv10_gap_without_spin_orbit_coupling_eV": 2.5, "spin_orbit_coupling_included": true, "bare_ionisation_energy_eV": 5.05, "bare_electron_affinity_eV": 1.98}, "fit": "6 cells of BaS(100) on 3 of Ga₂Se₃(010), with [001] along [001], in 126.4 Å² and 192 atoms; the film is strained by +4.3% and −1.0% in the plane and −0.3% along its normal", "values": {"valence_offset_eV": -0.95, "conduction_offset_eV": 0.06, "work_of_separation_J_per_m2": 0.55, "shortest_distance_across_A": 2.24, "interface_dipole_eV": -1.71, "alignment": "between types I and II, as the two conduction edges are nearly level"}, "standard_errors": {}, "definitions": {"valence_offset_eV": "The film's valence edge less the substrate's.", "conduction_offset_eV": "The film's conduction edge less the substrate's.", "work_of_separation_J_per_m2": "The energy to part the interface into two relaxed slabs, with the film still strained.", "shortest_distance_across_A": "The shortest distance between an atom of the substrate and one of the film.", "interface_dipole_eV": "How far joining raises the film's levels against the substrate's, from where a common vacuum level puts them."}, "search": ["the learned potential PET-MAD, with D3's dispersion, relaxed 32 placings, and has a work of separation of 0.55 J/m² for this one", "Ga₂Se₃ ends, before relaxing and in one cell of its face, in GaSe₂, Ga₂Se₂ at 2.0 Å", "BaS ends, before relaxing and in one cell of its face, in BaS, BaS at 3.2 Å"], "other_endings": [], "bonding": "shortest distance across 2.24 Å (S–Ga, the film's atom first); contacts within 1.17 times their covalent radii and 0.7 Å of both atoms' shortest: S–Ga 1.6 per nm² at 2.24–2.34 Å, Ba–Se 7.1 per nm² at 3.25–3.89 Å, Ba–Ga 0.8 per nm² at 3.78 Å", "structure": {"cell_A": [[6.658, 0.0, 0.0], [0.232, 18.981, 0.0], [0.0, 0.0, 53.76]], "symbols": "Se Se Ga Se Ga Ga Se Ga Se Se Se Se Ga Se Ga Ga Se Ga Se Se Se Se Ga Se Ga Ga Se Ga Se Se Se Se Ga Se Ga Ga Se Ga Se Se Se Se Ga Se Ga Ga Se Ga Se Se Se Se Ga Se Ga Ga Se Ga Se Se Se Se Ga Se Ga Ga Se Ga Se Se Se Se Ga Se Ga Ga Se Ga Se Se Se Se Ga Se Ga Ga Se Ga Se Se Se Se Ga Se Ga Ga Se Ga Se Se Se Se Ga Se Ga Ga Se Ga Se Se Se Se Ga Se Ga Ga Se Ga Se Se Ba S Ba S Ba S Ba S Ba S Ba S Ba S Ba S Ba S Ba S Ba S Ba S Ba S Ba S Ba S Ba S Ba S Ba S Ba S Ba S Ba S Ba S Ba S Ba S Ba S Ba S Ba S Ba S Ba S Ba S Ba S Ba S Ba S Ba S Ba S Ba S", "substrate_atoms": 120, "positions_from_the_learned_potential_A": [[2.2, 5.34, 6.7], [0.12, 2.29, 6.85], [6.29, 0.07, 7.31], [3.29, 2.24, 8.69], [5.6, 2.98, 8.79], [1.28, 6.08, 8.77], [5.57, 5.41, 8.97], [2.27, 3.16, 10.71], [2.35, 5.49, 10.78], [0.04, 2.11, 10.8], [3.37, 2.11, 12.65], [5.71, 5.5, 12.67], [5.58, 3.17, 12.71], [2.21, 5.43, 14.53], [4.55, 6.13, 14.6], [2.3, 2.97, 14.68], [6.61, 2.26, 14.75], [3.32, 0.0, 16.57], [3.45, 2.33, 16.61], [5.62, 5.27, 16.63], [2.29, 5.27, 18.48], [0.12, 2.33, 18.5], [6.65, 0.0, 18.54], [3.28, 2.26, 20.36], [5.62, 2.97, 20.44], [1.22, 6.13, 20.51], [5.54, 5.43, 20.58], [2.25, 3.17, 22.4], [2.38, 5.5, 22.44], [0.04, 2.11, 22.46], [3.35, 2.14, 24.34], [5.67, 5.49, 24.35], [5.58, 3.17, 24.38], [2.03, 5.47, 26.44], [4.31, 6.06, 26.16], [2.26, 3.14, 26.3], [6.63, 2.25, 26.44], [3.11, 0.02, 27.5], [3.43, 2.18, 28.21], [5.02, 5.35, 28.41], [6.72, 11.66, 6.7], [4.63, 8.62, 6.85], [4.15, 6.4, 7.31], [1.15, 8.56, 8.69], [3.46, 9.31, 8.79], [5.8, 12.4, 8.77], [3.43, 11.74, 8.97], [0.13, 9.49, 10.71], [0.2, 11.82, 10.78], [4.56, 8.44, 10.8], [1.22, 8.44, 12.65], [3.57, 11.82, 12.67], [3.44, 9.49, 12.71], [6.73, 11.75, 14.53], [2.41, 12.46, 14.6], [0.15, 9.3, 14.68], [4.47, 8.59, 14.75], [1.18, 6.33, 16.57], [1.31, 8.66, 16.61], [3.48, 11.6, 16.63], [0.15, 11.6, 18.48], [4.64, 8.66, 18.5], [4.51, 6.33, 18.54], [1.14, 8.59, 20.36], [3.48, 9.3, 20.44], [5.74, 12.46, 20.51], [3.4, 11.75, 20.58], [6.77, 9.49, 22.4], [0.24, 11.82, 22.44], [4.55, 8.44, 22.46], [1.19, 8.48, 24.39], [3.58, 11.83, 24.3], [3.44, 9.51, 24.37], [0.22, 11.84, 26.54], [2.62, 12.42, 26.35], [6.71, 9.41, 26.35], [4.41, 8.57, 26.43], [6.51, 6.91, 29.09], [1.14, 8.7, 28.42], [3.64, 11.66, 28.38], [4.57, 17.99, 6.7], [2.49, 14.95, 6.85], [2.01, 12.73, 7.31], [5.66, 14.89, 8.69], [1.32, 15.63, 8.79], [3.65, 18.73, 8.77], [1.29, 18.06, 8.97], [4.64, 15.82, 10.71], [4.72, 18.15, 10.78], [2.42, 14.77, 10.8], [5.74, 14.76, 12.65], [1.42, 18.15, 12.67], [1.3, 15.82, 12.71], [4.58, 18.08, 14.53], [0.27, 18.79, 14.6], [4.67, 15.63, 14.68], [2.33, 14.92, 14.75], [5.7, 12.66, 16.57], [5.82, 14.99, 16.61], [1.34, 17.93, 16.63], [4.67, 17.93, 18.48], [2.5, 14.99, 18.5], [2.37, 12.66, 18.54], [5.66, 14.92, 20.36], [1.34, 15.63, 20.44], [3.6, 18.79, 20.51], [1.26, 18.08, 20.58], [4.62, 15.82, 22.4], [4.75, 18.15, 22.44], [2.41, 14.76, 22.46], [5.78, 14.7, 24.26], [1.48, 18.13, 24.29], [1.32, 15.8, 24.39], [4.74, 18.05, 25.88], [0.39, 18.78, 26.27], [4.65, 15.63, 26.18], [2.37, 14.89, 26.44], [5.7, 12.85, 28.53], [5.82, 15.17, 28.14], [1.44, 17.91, 28.26], [6.11, 0.47, 47.06], [2.78, 0.47, 47.06], [2.78, 0.48, 43.94], [6.1, 0.48, 43.95], [6.1, 0.47, 40.75], [2.78, 0.47, 40.75], [2.78, 0.47, 37.57], [6.1, 0.47, 37.57], [6.05, 0.48, 34.39], [2.71, 0.48, 34.4], [2.63, 0.52, 31.18], [5.91, 0.5, 31.34], [6.18, 6.8, 47.06], [2.86, 6.8, 47.06], [2.86, 6.8, 43.94], [6.18, 6.8, 43.95], [6.18, 6.8, 40.75], [2.85, 6.8, 40.75], [2.85, 6.8, 37.57], [6.18, 6.8, 37.57], [6.23, 6.78, 34.45], [2.92, 6.8, 34.36], [3.05, 6.77, 31.09], [6.46, 6.79, 31.33], [2.82, 3.63, 47.06], [6.15, 3.64, 47.06], [6.15, 3.64, 43.94], [2.81, 3.64, 43.95], [2.81, 3.64, 40.75], [6.14, 3.64, 40.75], [6.14, 3.64, 37.57], [2.81, 3.64, 37.57], [2.79, 3.64, 34.37], [6.11, 3.66, 34.35], [6.08, 3.49, 31.09], [2.68, 3.72, 31.37], [6.26, 13.12, 47.06], [2.93, 13.13, 47.06], [2.94, 13.13, 43.94], [6.26, 13.13, 43.95], [6.26, 13.13, 40.75], [2.93, 13.13, 40.75], [2.93, 13.13, 37.57], [6.26, 13.13, 37.57], [6.26, 13.14, 34.39], [2.93, 13.13, 34.34], [2.91, 13.2, 31.11], [6.32, 12.99, 30.79], [2.89, 9.96, 47.06], [6.22, 9.96, 47.06], [6.23, 9.97, 43.94], [2.89, 9.97, 43.95], [2.89, 9.96, 40.75], [6.22, 9.96, 40.75], [6.22, 9.96, 37.57], [2.89, 9.96, 37.57], [2.94, 9.95, 34.39], [6.27, 9.98, 34.38], [6.3, 9.95, 31.24], [3.07, 9.9, 31.41], [2.97, 16.29, 47.06], [6.3, 16.29, 47.06], [6.3, 16.29, 43.94], [2.97, 16.3, 43.95], [2.97, 16.29, 40.75], [6.3, 16.29, 40.75], [6.3, 16.29, 37.57], [2.97, 16.29, 37.57], [2.95, 16.31, 34.36], [6.28, 16.24, 34.35], [6.27, 16.45, 31.12], [2.94, 16.3, 31.32]], "relaxed_positions_A": [[2.2, 5.34, 6.7], [0.12, 2.29, 6.85], [6.29, 0.07, 7.31], [3.29, 2.24, 8.69], [5.6, 2.98, 8.79], [1.28, 6.08, 8.77], [5.57, 5.41, 8.97], [2.27, 3.16, 10.71], [2.35, 5.49, 10.78], [0.04, 2.11, 10.8], [3.37, 2.11, 12.65], [5.71, 5.5, 12.67], [5.58, 3.17, 12.71], [2.21, 5.43, 14.53], [4.55, 6.13, 14.6], [2.3, 2.97, 14.68], [6.61, 2.26, 14.75], [3.32, 0.0, 16.57], [3.45, 2.33, 16.61], [5.62, 5.27, 16.63], [2.29, 5.27, 18.48], [0.12, 2.33, 18.5], [6.65, 0.0, 18.54], [3.28, 2.26, 20.36], [5.62, 2.97, 20.44], [1.22, 6.13, 20.51], [5.54, 5.43, 20.58], [2.25, 3.17, 22.4], [2.38, 5.5, 22.44], [0.04, 2.11, 22.46], [3.35, 2.14, 24.33], [5.66, 5.5, 24.34], [5.58, 3.18, 24.38], [2.03, 5.48, 26.43], [4.31, 6.06, 26.17], [2.26, 3.15, 26.3], [6.63, 2.26, 26.42], [3.11, 0.02, 27.5], [3.43, 2.19, 28.2], [5.03, 5.35, 28.4], [6.72, 11.66, 6.7], [4.63, 8.62, 6.85], [4.15, 6.4, 7.31], [1.15, 8.56, 8.69], [3.46, 9.31, 8.79], [5.8, 12.4, 8.77], [3.43, 11.74, 8.97], [0.13, 9.49, 10.71], [0.2, 11.82, 10.78], [4.56, 8.44, 10.8], [1.22, 8.44, 12.65], [3.57, 11.82, 12.67], [3.44, 9.49, 12.71], [6.73, 11.75, 14.53], [2.41, 12.46, 14.6], [0.15, 9.3, 14.68], [4.47, 8.59, 14.75], [1.18, 6.33, 16.57], [1.31, 8.66, 16.61], [3.48, 11.6, 16.63], [0.15, 11.6, 18.48], [4.64, 8.66, 18.5], [4.51, 6.33, 18.54], [1.14, 8.59, 20.36], [3.48, 9.3, 20.44], [5.74, 12.46, 20.51], [3.4, 11.75, 20.58], [6.77, 9.49, 22.4], [0.24, 11.82, 22.44], [4.55, 8.44, 22.46], [1.19, 8.49, 24.38], [3.57, 11.84, 24.29], [3.43, 9.52, 24.37], [0.2, 11.85, 26.51], [2.61, 12.42, 26.34], [6.71, 9.41, 26.36], [4.41, 8.57, 26.4], [6.52, 6.91, 29.1], [1.12, 8.71, 28.41], [3.62, 11.67, 28.37], [4.57, 17.99, 6.7], [2.49, 14.95, 6.85], [2.01, 12.73, 7.31], [5.66, 14.89, 8.69], [1.32, 15.63, 8.79], [3.65, 18.73, 8.77], [1.29, 18.06, 8.97], [4.64, 15.82, 10.71], [4.72, 18.15, 10.78], [2.42, 14.77, 10.8], [5.74, 14.76, 12.65], [1.42, 18.15, 12.67], [1.3, 15.82, 12.71], [4.58, 18.08, 14.53], [0.27, 18.79, 14.6], [4.67, 15.63, 14.68], [2.33, 14.92, 14.75], [5.7, 12.66, 16.57], [5.82, 14.99, 16.61], [1.34, 17.93, 16.63], [4.67, 17.93, 18.48], [2.5, 14.99, 18.5], [2.37, 12.66, 18.54], [5.66, 14.92, 20.36], [1.34, 15.63, 20.44], [3.6, 18.79, 20.51], [1.26, 18.08, 20.58], [4.62, 15.82, 22.4], [4.75, 18.15, 22.44], [2.41, 14.76, 22.46], [5.78, 14.71, 24.25], [1.49, 18.14, 24.28], [1.32, 15.81, 24.38], [4.75, 18.05, 25.89], [0.41, 18.79, 26.27], [4.65, 15.63, 26.18], [2.37, 14.9, 26.41], [5.69, 12.84, 28.53], [5.85, 15.16, 28.12], [1.44, 17.92, 28.26], [6.11, 0.46, 47.07], [2.78, 0.47, 47.08], [2.78, 0.47, 43.96], [6.1, 0.47, 43.97], [6.11, 0.47, 40.77], [2.78, 0.47, 40.77], [2.78, 0.47, 37.58], [6.11, 0.47, 37.58], [6.05, 0.48, 34.41], [2.7, 0.47, 34.4], [2.62, 0.52, 31.21], [5.9, 0.49, 31.35], [6.18, 6.79, 47.07], [2.86, 6.79, 47.08], [2.86, 6.8, 43.96], [6.18, 6.8, 43.97], [6.18, 6.79, 40.77], [2.85, 6.79, 40.77], [2.85, 6.79, 37.58], [6.18, 6.79, 37.58], [6.24, 6.77, 34.48], [2.94, 6.8, 34.37], [3.04, 6.75, 31.17], [6.46, 6.79, 31.33], [2.82, 3.63, 47.07], [6.15, 3.63, 47.08], [6.15, 3.63, 43.96], [2.81, 3.64, 43.97], [2.82, 3.63, 40.77], [6.14, 3.63, 40.77], [6.14, 3.63, 37.58], [2.82, 3.63, 37.58], [2.79, 3.63, 34.4], [6.11, 3.66, 34.35], [6.07, 3.49, 31.12], [2.69, 3.7, 31.38], [6.26, 13.12, 47.07], [2.93, 13.12, 47.08], [2.94, 13.12, 43.96], [6.26, 13.13, 43.97], [6.26, 13.12, 40.77], [2.93, 13.12, 40.77], [2.93, 13.12, 37.58], [6.26, 13.12, 37.58], [6.26, 13.13, 34.43], [2.93, 13.12, 34.35], [2.92, 13.17, 31.16], [6.32, 12.99, 30.78], [2.89, 9.96, 47.07], [6.22, 9.96, 47.08], [6.23, 9.96, 43.96], [2.89, 9.96, 43.97], [2.89, 9.96, 40.77], [6.22, 9.96, 40.77], [6.22, 9.96, 37.58], [2.89, 9.96, 37.58], [2.94, 9.95, 34.42], [6.28, 9.97, 34.39], [6.3, 9.95, 31.27], [3.09, 9.9, 31.43], [2.97, 16.28, 47.07], [6.3, 16.28, 47.08], [6.3, 16.29, 43.96], [2.97, 16.29, 43.97], [2.97, 16.29, 40.77], [6.3, 16.29, 40.77], [6.3, 16.29, 37.58], [2.97, 16.29, 37.58], [2.95, 16.31, 34.38], [6.28, 16.23, 34.35], [6.26, 16.44, 31.14], [2.94, 16.29, 31.33]], "largest_force_eV_per_A": 0.072}, "notes_on_the_results": {"warnings": ["The joined cell has rearranged, moving an atom of Ga in Ga₂Se₃ by 1.7 Å, and another search could end elsewhere."]}, "run_times": ["structure search with the learned potential PET-MAD and D3 (192 atoms): 299 s on 16 vCPUs (AMD EPYC).", "r²SCAN+rVV10 potentials and edges of a bulk crystal in our DFT code, 2 runs (2 to 10 atoms): 5 to 39 s each on 16 vCPUs (AMD EPYC).", "HSE06 band edges of a bulk crystal in our DFT code, 2 runs (2 to 10 atoms): 8 to 19 s each on 16 vCPUs (AMD EPYC).", "r²SCAN+rVV10 relaxation of a slab in our DFT code (192 atoms): 473 s on 60 vCPUs (AMD EPYC).", "r²SCAN+rVV10 single point of a slab in our DFT code (192 atoms): 228 s on 60 vCPUs (AMD EPYC).", "r²SCAN+rVV10 relaxation of a slab in our DFT code, 2 runs (72 to 120 atoms): 55 to 188 s each on 16 vCPUs (AMD EPYC).", "r²SCAN+rVV10 single point of a slab in our DFT code, 2 runs (72 to 120 atoms): 47 to 200 s each on 16 vCPUs (AMD EPYC)."]}